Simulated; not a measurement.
{"formula": "Er2P3N7", "space_group": "P-42_1m", "property": "effective masses", "method": {"name": "r²SCAN without spin–orbit coupling or phonons, as the bare bands' conductivity masses, averaged over each edge's carriers at 300 K", "program": "Our DFT code and BoltzTraP2 26.3.1", "known_error": "We have no test with 4f electrons in the core, and in our tests against HSE06 with spin–orbit coupling, r²SCAN's mean masses were 8% off for the electrons of 12 semiconductors and 13% off for the holes of nine, which were mostly too light."}, "notes": ["A carrier's mass is the harmonic mean over directions.", "The distance to the next band is the least at one k-point, among the states within 0.1 eV of the edge.", "Real 4f levels, which are left out, can lie within the gap, and then take the place of a band edge.", "Spin–orbit coupling splits a degenerate valence top, and can make the holes' density-of-states mass lighter.", "The remaining notes are on the crystal's structure and ground state.", "Er is calculated as trivalent, with its 4f electrons held in the core, so their moment and levels are left out. Its PAW file is pslibrary's, regenerated with an added f projector that was set by agreement with VASP.", "The gap in r²SCAN is usually too narrow, but the 4f levels that are left out, above all Pr's and Tb's, can really lie inside a wide gap, and make the real one narrower still."], "values": {"electron_mass_mₑ": 0.67, "electron_masses_by_direction_mₑ": {"in the ab plane": 0.55, "along c": 1.2}, "electron_density_of_states_mass_mₑ": 0.7, "effective_density_of_conduction_states_at_300_K_per_cm3": 1.5e+19, "conduction_bottom_at": "Γ", "distance_to_the_next_conduction_band_eV": 0.95, "hole_mass_mₑ": 1.6, "hole_masses_by_direction_mₑ": {"in the ab plane": 1.9, "along c": 1.3}, "hole_density_of_states_mass_mₑ": 3.0, "effective_density_of_valence_states_at_300_K_per_cm3": 1.3e+20, "valence_top_at": "A", "distance_to_the_next_valence_band_eV": 0.0}, "structure": {"cell": {"a": 7.332, "c": 4.96}, "sites": [["Er", "4e", 0.1605, 0.6605, 0.4886], ["P", "2a", 0, 0, 0], ["P", "4e", 0.3577, 0.8577, 0.0334], ["N", "2c", 0, 0.5, 0.8242], ["N", "4e", 0.3583, 0.8583, 0.7168], ["N", "8f", 0.0839, 0.1632, 0.8093]], "relaxed_in": "r²SCAN", "starting_structure": "a guess, made by putting other elements into another crystal's structure, and relaxing or resizing it with learned potentials"}, "ground_state": {"method": "r²SCAN", "program": "our DFT code", "energy_above_hull_meV_per_atom": 0, "magnetic_order_without_4f_moments": "none"}, "notes_on_the_results": {"notes": ["Two bands meet at the valence top, to within 5 meV."]}, "run_times": {"this_property": ["Our DFT code, r²SCAN single point with band energies, 6 runs (24 atoms, 48 k-points): from 10 s (bands at 33 k-points) to 53 s (bands at 320 k-points) on 16 vCPUs (Intel Xeon), summing to 3.5 min.", "Our DFT code, r²SCAN single point with band energies (24 atoms, 48 k-points, bands at 1 k-point): 17 s on 4 vCPUs (Intel Xeon).", "BoltzTraP2, band interpolation and Boltzmann transport (24 atoms, 5 bands, 450 irreducible k-points): 8 s on 4 vCPUs (AMD EPYC).", "Together these used 58 vCPU-minutes."]}}